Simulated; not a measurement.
{"series": "Ordered monolayers: R = octadecyl; bare RuAl(110); 3.99 molecules per nm²", "what_changes": "the head", "about": "These values are gathered from the members' own records, and the series may have further members that aren't given here. A pair of members is compared in the methods that have both. The methods disagree on it if two put it in opposite orders, each by more than any stated margin, and it's otherwise too close to tell if one is within that margin. Signs are counted likewise. A percentage is null where the mean size is within the margin. Agreement between methods doesn't show that they're right.", "quantities": [{"quantity": "the energy of the equation, per molecule, in eV", "methods_and_checks": ["Plane-wave PAW DFT in VASP 6.6.1, at 0 K with no vibrations. rev-vdW-DF2 relaxed the structures, and r²SCAN+rVV10, optB88-vdW and BEEF-vdW are single points on those. These calculations missed our marks against measured monolayers, as their changes of work function are off by 69 to 87%, mostly too negative, and their energies are unchecked. A second, harder search of 55 random layers found a packing over 0.1 eV lower for 3 of them, by up to 0.3 eV (16%). It moved their changes of work function, which depend strongly on the packing, by about 0.14 eV (12%) on average, and by up to 1.6 eV."], "members": [{"member": "R–COOH → RCOO* + ½ H₂", "rev-vdW-DF2": -2.82, "r²SCAN+rVV10": -2.84, "optB88-vdW": -3.55, "BEEF-vdW": -2.33}, {"member": "R–C≡CH → RCC* + ½ H₂", "rev-vdW-DF2": -3.7, "r²SCAN+rVV10": -3.91, "optB88-vdW": -4.15, "BEEF-vdW": -2.83}, {"member": "R–NH₂ → RNH₂*", "rev-vdW-DF2": -2.5, "r²SCAN+rVV10": -2.63, "optB88-vdW": -3.11, "BEEF-vdW": -1.7}, {"member": "R–OH → RO* + ½ H₂", "rev-vdW-DF2": -2.55, "r²SCAN+rVV10": -2.59, "optB88-vdW": -3.2, "BEEF-vdW": -2.02}, {"member": "R–PO(OH)₂ → RPO₃* + H₂", "rev-vdW-DF2": -3.27, "r²SCAN+rVV10": -3.31, "optB88-vdW": -4.05, "BEEF-vdW": -2.51}, {"member": "R–PO(OH)₂ → RPO₃H* + ½ H₂", "rev-vdW-DF2": -3.32, "r²SCAN+rVV10": -3.42, "optB88-vdW": -4.07, "BEEF-vdW": -2.61}, {"member": "R–SH → RS* + ½ H₂", "rev-vdW-DF2": -3.65, "r²SCAN+rVV10": -3.77, "optB88-vdW": -4.16, "BEEF-vdW": -2.94}, {"member": "R–SO₃H → RSO₃* + ½ H₂", "rev-vdW-DF2": -3.08, "r²SCAN+rVV10": -3.22, "optB88-vdW": -3.82, "BEEF-vdW": -2.3}], "agreement": {"margin": 0.1, "all methods": {"on_each_member's_sign": {"agree": 8, "disagree": 0}, "on_each_pair's_order": {"agree": 20, "disagree": 1, "too_close_to_tell": 7}}, "r²SCAN+rVV10 against rev-vdW-DF2": {"on_each_member's_sign": {"agree": 8, "disagree": 0}, "on_each_pair's_order": {"agree": 24, "disagree": 0, "too_close_to_tell": 4}, "mean_difference": -0.1, "mean_absolute_difference_as_percent_of_the_mean_size": 3.2, "mean_absolute_difference_in_changes_between_members_as_percent_of_their_mean_size": 13.6}, "optB88-vdW against rev-vdW-DF2": {"on_each_member's_sign": {"agree": 8, "disagree": 0}, "on_each_pair's_order": {"agree": 22, "disagree": 0, "too_close_to_tell": 6}, "mean_difference": -0.653, "mean_absolute_difference_as_percent_of_the_mean_size": 21.0, "mean_absolute_difference_in_changes_between_members_as_percent_of_their_mean_size": 25.5}, "BEEF-vdW against rev-vdW-DF2": {"on_each_member's_sign": {"agree": 8, "disagree": 0}, "on_each_pair's_order": {"agree": 24, "disagree": 0, "too_close_to_tell": 4}, "mean_difference": 0.706, "mean_absolute_difference_as_percent_of_the_mean_size": 22.7, "mean_absolute_difference_in_changes_between_members_as_percent_of_their_mean_size": 27.4}}}, {"quantity": "the change of work function, in eV", "methods_and_checks": ["Plane-wave PAW DFT in VASP 6.6.1, at 0 K with no vibrations. rev-vdW-DF2 relaxed the structures, and r²SCAN+rVV10, optB88-vdW and BEEF-vdW are single points on those. These calculations missed our marks against measured monolayers, as their changes of work function are off by 69 to 87%, mostly too negative, and their energies are unchecked. A second, harder search of 55 random layers found a packing over 0.1 eV lower for 3 of them, by up to 0.3 eV (16%). It moved their changes of work function, which depend strongly on the packing, by about 0.14 eV (12%) on average, and by up to 1.6 eV."], "members": [{"member": "R–COOH → RCOO* + ½ H₂", "rev-vdW-DF2": -1.44, "r²SCAN+rVV10": -1.48, "optB88-vdW": -1.4, "BEEF-vdW": -1.33}, {"member": "R–C≡CH → RCC* + ½ H₂", "rev-vdW-DF2": -0.73, "r²SCAN+rVV10": -0.76, "optB88-vdW": -0.69, "BEEF-vdW": -0.64}, {"member": "R–NH₂ → RNH₂*", "rev-vdW-DF2": -2.6, "r²SCAN+rVV10": -2.67, "optB88-vdW": -2.59, "BEEF-vdW": -2.57}, {"member": "R–OH → RO* + ½ H₂", "rev-vdW-DF2": -1.92, "r²SCAN+rVV10": -2.0, "optB88-vdW": -1.9, "BEEF-vdW": -1.86}, {"member": "R–PO(OH)₂ → RPO₃* + H₂", "rev-vdW-DF2": -1.33, "r²SCAN+rVV10": -1.31, "optB88-vdW": -1.28, "BEEF-vdW": -1.17}, {"member": "R–PO(OH)₂ → RPO₃H* + ½ H₂", "rev-vdW-DF2": -1.23, "r²SCAN+rVV10": -1.23, "optB88-vdW": -1.19, "BEEF-vdW": -1.12}, {"member": "R–SH → RS* + ½ H₂", "rev-vdW-DF2": -1.24, "r²SCAN+rVV10": -1.25, "optB88-vdW": -1.2, "BEEF-vdW": -1.12}, {"member": "R–SO₃H → RSO₃* + ½ H₂", "rev-vdW-DF2": 0.18, "r²SCAN+rVV10": 0.27, "optB88-vdW": 0.24, "BEEF-vdW": 0.35}], "agreement": {"margin": 0.3, "all methods": {"on_each_member's_sign": {"agree": 7, "disagree": 0, "too_close_to_tell": 1}, "on_each_pair's_order": {"agree": 22, "disagree": 0, "too_close_to_tell": 6}}, "r²SCAN+rVV10 against rev-vdW-DF2": {"on_each_member's_sign": {"agree": 7, "disagree": 0, "too_close_to_tell": 1}, "on_each_pair's_order": {"agree": 22, "disagree": 0, "too_close_to_tell": 6}, "mean_difference": -0.015, "mean_absolute_difference_as_percent_of_the_mean_size": 3.2, "mean_absolute_difference_in_changes_between_members_as_percent_of_their_mean_size": 6.8}, "optB88-vdW against rev-vdW-DF2": {"on_each_member's_sign": {"agree": 7, "disagree": 0, "too_close_to_tell": 1}, "on_each_pair's_order": {"agree": 22, "disagree": 0, "too_close_to_tell": 6}, "mean_difference": 0.0375, "mean_absolute_difference_as_percent_of_the_mean_size": 2.8, "mean_absolute_difference_in_changes_between_members_as_percent_of_their_mean_size": 1.9}, "BEEF-vdW against rev-vdW-DF2": {"on_each_member's_sign": {"agree": 7, "disagree": 0, "too_close_to_tell": 1}, "on_each_pair's_order": {"agree": 22, "disagree": 0, "too_close_to_tell": 6}, "mean_difference": 0.106, "mean_absolute_difference_as_percent_of_the_mean_size": 8.0, "mean_absolute_difference_in_changes_between_members_as_percent_of_their_mean_size": 6.0}}}]}